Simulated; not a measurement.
{"material": "Ia-3 Lu₂O₃(100) on P4₂/mcm AgTaF₆(001)", "family": "junctions of semiconductors and insulators", "design": {"substrate": "AgTaF6", "film": "Lu2O3", "fit": 1}, "method": "One abrupt interface between two stoichiometric slabs in vacuum, at 0 K, with the film strained to the substrate. Indices are on the axes of each space group's standard setting. Each crystal was relaxed beforehand in r²SCAN+rVV10 in VASP. The learned potential PET-MAD ranked its faces and endings, and with D3 chose the arrangement, and but for magnetic metals and some other magnets set the film's thinning and inner displacements and each slab's far face, which DFT holds as they are. r²SCAN+rVV10 in our DFT code (PAW, 480 eV, dipole correction) relaxed up to 6 Å on each side of the interface, and the same atoms of each slab alone, for up to three pairs of endings. The values are those of the pair with the highest work of separation less the cost of its two cuts, which is the potential's less what the bare slabs gain in DFT. Band edges are those of the unstrained bulk crystals in HSE06, plus any spin–orbit shift from r²SCAN in VASP, lined up by the atoms' potentials in each slab's middle, and followed to the interface along any field there.", "check_against_measurements": {"summary": "The valence offsets were compared with published measurements on 103 pairs, whatever face was measured, and the conduction offsets on 40, many of them derived from measured gaps. They were 0.91 and 0.93 eV off (root mean square). Half of the valence offsets were within 0.38 eV, but 19 missed by over 1 eV, and the worst by 3.9 eV. Sorted afterwards, those with a face that is said to be made neutral by a partly filled plane, or with a warning of a field, did no better than predicting no change, and those with a gap of over 6 eV were about 1.2 eV off. The work and the dipole are unchecked. About a fifth of the library was added after this comparison: most of its magnets, ordered alloys and semimetals, every crystal of over 24 atoms, and those with Pr, Nd or a noble gas.", "properties": {"valence offset": {"bar": "missed, with a mean error in a change of 0.92 eV, against a bar of 0.35 and 1.76 for predicting no change", "least_change_taken_as_resolved": "0.95 eV"}, "conduction offset": {"bar": "missed, with a mean error in a change of 0.70 eV, against a bar of 0.35 and 1.42 for predicting no change", "least_change_taken_as_resolved": "0.95 eV"}}}, "warnings": ["The 4f electrons of Lu are held in the core, as for a trivalent atom, by pslibrary's PAW files with an added f projector that was set by agreement with VASP.", "Only those faces of Lu₂O₃ that have small cells were tried, so it may have one of lower energy.", "Nothing tests how far the two crystals would react in time, or whether this interface could be grown. Other faces, endings or oxygen contents can give very different values."], "caution": "Some of these results are doubtful; see the notes after them.", "substrate": {"formula": "AgTaF6", "space_group": "P4_2/mcm", "face": "(001)", "cells_in_the_ending": 2, "outer_planes_before_relaxing": "Ag, F₄ at 1.0 Å, Ta₂F₄ at 2.3 Å", "on_the_relaxed_bare_face": "each element's outermost atom lies at a depth of 0.0 Å for F, 0.2 Å for Ag and 1.5 Å for Ta", "hse06_gap_eV": 5.2, "r2scan_rvv10_gap_without_spin_orbit_coupling_eV": 3.81, "spin_orbit_coupling_included": true, "bare_ionisation_energy_eV": 8.1, "bare_electron_affinity_eV": 2.9}, "film": {"formula": "Lu2O3", "space_group": "Ia-3", "face": "(100)", "cells_in_the_ending": 1, "outer_planes_before_relaxing": "O, Lu₂ at 1.2 Å, Lu₂ at 1.6 Å, O₇ at 2.4 Å (the cut goes through a plane of O₈, and leaves it partly filled, with O)", "on_the_relaxed_bare_face": "each element's outermost atom lies at a depth of 0.0 Å for O and 1.1 Å for Lu", "note": "The lattice lengths are the unstrained crystal's, and the bare levels the strained film's.", "hse06_gap_eV": 5.72, "r2scan_rvv10_gap_without_spin_orbit_coupling_eV": 4.64, "spin_orbit_coupling_included": true, "bare_ionisation_energy_eV": 6.41, "bare_electron_affinity_eV": 0.69}, "fit": "1 cell of Lu₂O₃(100) on 4 of AgTaF₆(001), with [010] along [100], in 98.0 Å² and 288 atoms; the film is strained by −3.3% and −3.3% in the plane and +3.5% along its normal", "values": {"valence_offset_eV": 1.37, "conduction_offset_eV": 1.89, "work_of_separation_J_per_m2": 1.95, "shortest_distance_across_A": 1.84, "interface_dipole_eV": -0.33, "alignment": "staggered (type II), with the lower conduction edge in AgTaF₆ and the higher valence edge in Lu₂O₃"}, "standard_errors": {}, "definitions": {"valence_offset_eV": "The film's valence edge less the substrate's.", "conduction_offset_eV": "The film's conduction edge less the substrate's.", "work_of_separation_J_per_m2": "The energy to part the interface into two relaxed slabs, with the film still strained.", "shortest_distance_across_A": "The shortest distance between an atom of the substrate and one of the film.", "interface_dipole_eV": "How far joining raises the film's levels against the substrate's, from where a common vacuum level puts them."}, "search": ["the learned potential PET-MAD, with D3's dispersion, relaxed 64 placings of 2 pairs of endings, and has a work of separation of 1.96 J/m² for this one", "AgTaF₆(001) is made neutral by a partly filled outer plane, and ends, before relaxing and in 2 cells of its face, in Ag, F₄ at 1.0 Å, Ta₂F₄ at 2.3 Å", "Lu₂O₃ ends, before relaxing and in one cell of its face, in O, Lu₂ at 1.2 Å, Lu₂ at 1.6 Å, O₇ at 2.4 Å (the cut goes through a plane of O₈, and leaves it partly filled, with O)"], "other_endings": ["in the same DFT with Lu₂O₃ ending in O₂, Lu₂ at 1.2 Å, Lu₂ at 1.6 Å, O₆ at 2.4 Å (the cut goes through a plane of O₈, and leaves it partly filled, with O₂), which ranks 0.52 J/m² behind: valence offset +0.04 eV, conduction offset +0.55 eV, dipole −0.28 eV and work of separation 1.54 J/m², with a bare ionisation energy of 7.79 eV for Lu₂O₃ and O–Ta nearest across (its joined cell's furthest atom, of Ag, moved 1.26 Å; less sure, for states deep in a bare slab's gap and a rearranged joined cell)"], "bonding": "shortest distance across 1.84 Å (O–Ta, the film's atom first); contacts within 1.17 times their covalent radii and 0.7 Å of both atoms' shortest: O–Ta 1.0 per nm² at 1.84 Å, O–Ag 4.1 per nm² at 2.07–2.43 Å, Lu–F 11.2 per nm² at 2.25–2.50 Å", "structure": {"cell_A": [[9.902, 0.0, 0.0], [0.0, 9.902, 0.0], [0.0, 0.0, 53.76]], "symbols": "Ag F F F F Ta F F Ta F F F F F F Ag Ag F F F F Ta F F Ta F F F F F F Ag Ag F F F F Ta F F Ta F F F F F F Ag Ag F F F F Ta F F Ta F F F F F F Ag Ag F F F F Ta F F Ta F F F F F F Ag Ag F F F F Ta F F Ta F F F F F F Ag Ag F F F F Ta F F Ta F F F F F F Ag Ag F F F F Ta F F Ta F F F F F F Ag O Lu Lu Lu Lu O O O O O O O O O O O Lu Lu Lu Lu Lu Lu Lu Lu O O O O O O O O O O O O Lu Lu Lu Lu Lu Lu Lu Lu O O O O O O O O O O O O Lu Lu Lu Lu Lu Lu Lu Lu O O O O O O O O O O O O Lu Lu Lu Lu Lu Lu Lu Lu O O O O O O O O O O O O Lu Lu Lu Lu Lu Lu Lu Lu O O O O O O O O O O O O Lu Lu Lu Lu Lu Lu Lu Lu O O O O O O O O O O O O Lu Lu Lu Lu Lu Lu Lu Lu O O O O O O O O O O O Lu Lu Lu Lu O", "substrate_atoms": 128, "positions_from_the_learned_potential_A": [[9.89, 9.87, 6.58], [3.44, 8.21, 6.54], [1.56, 6.42, 6.64], [3.38, 3.41, 6.65], [1.52, 1.6, 6.57], [2.57, 7.23, 7.98], [1.3, 8.68, 8.14], [3.93, 5.93, 8.06], [2.38, 2.61, 8.0], [1.01, 3.9, 8.07], [3.67, 1.17, 8.16], [1.63, 6.36, 9.37], [3.62, 8.28, 9.21], [1.35, 1.55, 9.24], [3.32, 3.49, 9.38], [9.87, 9.88, 10.39], [9.89, 4.94, 10.36], [1.52, 8.39, 11.35], [3.44, 6.47, 11.35], [1.52, 3.44, 11.35], [3.44, 1.52, 11.35], [2.48, 7.43, 12.69], [3.83, 8.78, 12.69], [1.12, 6.07, 12.69], [2.48, 2.48, 12.69], [3.83, 3.83, 12.69], [1.12, 1.12, 12.69], [3.44, 6.47, 14.03], [1.52, 8.39, 14.03], [3.44, 1.52, 14.03], [1.52, 3.44, 14.03], [0.0, 0.0, 15.01], [0.0, 4.95, 15.01], [3.44, 8.39, 15.99], [1.52, 6.47, 15.99], [3.44, 3.44, 15.99], [1.52, 1.52, 15.99], [2.48, 7.43, 17.33], [1.12, 8.78, 17.33], [3.83, 6.07, 17.33], [2.48, 2.48, 17.33], [1.12, 3.83, 17.33], [3.83, 1.12, 17.33], [1.58, 6.52, 18.76], [3.44, 8.43, 18.65], [1.58, 1.52, 18.72], [3.41, 3.43, 18.68], [0.02, 9.86, 19.39], [0.4, 4.58, 19.69], [2.07, 9.36, 20.84], [3.98, 7.32, 20.95], [1.31, 2.95, 21.06], [3.78, 2.03, 21.07], [2.58, 7.96, 21.99], [3.73, 9.19, 22.93], [1.31, 6.73, 21.44], [2.81, 3.08, 22.33], [3.25, 4.55, 21.14], [1.61, 1.7, 23.24], [3.07, 6.82, 23.46], [1.3, 8.7, 23.37], [3.98, 1.73, 23.49], [1.28, 4.27, 23.14], [9.76, 2.72, 24.53], [4.94, 9.87, 6.58], [8.39, 8.21, 6.54], [6.51, 6.42, 6.64], [8.33, 3.41, 6.65], [6.47, 1.6, 6.57], [7.52, 7.23, 7.98], [6.25, 8.68, 8.14], [8.88, 5.93, 8.06], [7.33, 2.61, 8.0], [5.96, 3.9, 8.07], [8.62, 1.17, 8.16], [6.58, 6.36, 9.37], [8.57, 8.28, 9.21], [6.3, 1.55, 9.24], [8.27, 3.49, 9.38], [4.92, 9.88, 10.39], [4.94, 4.94, 10.36], [6.47, 8.39, 11.35], [8.39, 6.47, 11.35], [6.47, 3.44, 11.35], [8.39, 1.52, 11.35], [7.43, 7.43, 12.69], [8.78, 8.78, 12.69], [6.07, 6.07, 12.69], [7.43, 2.48, 12.69], [8.78, 3.83, 12.69], [6.07, 1.12, 12.69], [8.39, 6.47, 14.03], [6.47, 8.39, 14.03], [8.39, 1.52, 14.03], [6.47, 3.44, 14.03], [4.95, 0.0, 15.01], [4.95, 4.95, 15.01], [8.39, 8.39, 15.99], [6.47, 6.47, 15.99], [8.39, 3.44, 15.99], [6.47, 1.52, 15.99], [7.43, 7.43, 17.33], [6.07, 8.78, 17.33], [8.78, 6.07, 17.33], [7.43, 2.48, 17.33], [6.07, 3.83, 17.33], [8.78, 1.12, 17.33], [6.46, 6.48, 18.7], [8.32, 8.33, 18.77], [6.48, 1.53, 18.7], [8.36, 3.46, 18.67], [4.76, 0.21, 19.62], [4.97, 4.96, 19.53], [6.53, 7.96, 21.1], [8.55, 6.0, 20.73], [6.41, 3.36, 20.93], [8.54, 1.59, 20.56], [7.93, 7.2, 22.04], [9.17, 8.52, 21.44], [6.84, 5.87, 22.82], [7.44, 2.16, 21.98], [8.64, 3.6, 22.35], [6.2, 0.77, 21.63], [9.34, 6.6, 23.35], [7.64, 8.35, 23.57], [8.46, 1.03, 23.13], [6.46, 2.74, 23.57], [8.16, 4.91, 25.02], [5.76, 6.97, 47.22], [6.81, 1.69, 45.94], [6.84, 5.64, 46.18], [9.72, 3.19, 45.73], [4.69, 7.96, 45.74], [7.7, 3.57, 46.63], [3.17, 6.65, 44.88], [6.31, 9.63, 45.12], [1.22, 1.83, 45.01], [5.54, 2.52, 44.61], [8.37, 6.36, 45.05], [9.85, 8.5, 44.23], [3.48, 9.4, 44.53], [0.78, 4.43, 44.46], [5.89, 6.77, 44.46], [8.4, 1.96, 44.56], [7.55, 8.21, 43.82], [2.05, 8.07, 43.68], [2.12, 3.06, 43.49], [7.09, 3.18, 43.21], [0.08, 0.62, 43.58], [4.34, 5.86, 43.33], [9.45, 5.77, 43.41], [4.9, 0.6, 43.49], [0.97, 6.71, 42.26], [3.49, 1.75, 42.36], [8.43, 9.78, 42.34], [5.87, 4.68, 42.33], [0.77, 2.26, 42.11], [8.6, 4.23, 42.11], [5.78, 9.09, 42.13], [3.58, 7.27, 42.05], [6.18, 1.96, 41.88], [1.34, 9.46, 42.05], [8.11, 6.99, 42.07], [3.11, 4.48, 42.12], [4.63, 3.24, 41.12], [9.67, 8.25, 41.2], [2.23, 6.01, 40.77], [7.19, 5.47, 40.8], [7.14, 0.41, 40.8], [2.19, 1.04, 40.81], [4.69, 8.21, 40.5], [9.63, 3.22, 40.46], [3.14, 9.46, 39.61], [8.08, 1.96, 39.61], [1.28, 4.51, 39.61], [6.22, 6.91, 39.61], [8.57, 9.13, 39.52], [0.78, 7.25, 39.52], [3.63, 2.28, 39.51], [5.73, 4.2, 39.51], [8.45, 4.67, 39.21], [5.87, 9.63, 39.21], [0.91, 1.8, 39.21], [3.48, 6.74, 39.21], [2.2, 3.24, 38.14], [7.16, 3.24, 38.13], [7.15, 8.19, 38.14], [2.2, 8.18, 38.14], [5.01, 5.72, 38.14], [9.3, 0.75, 38.14], [4.34, 0.75, 38.14], [0.06, 5.72, 38.14], [5.86, 1.8, 37.07], [8.43, 6.74, 37.07], [3.5, 4.67, 37.07], [0.92, 9.62, 37.07], [5.73, 7.25, 36.76], [3.62, 9.13, 36.76], [0.77, 4.2, 36.76], [8.58, 2.27, 36.76], [1.27, 6.91, 36.66], [6.23, 4.51, 36.66], [3.13, 1.96, 36.66], [8.09, 9.46, 36.66], [9.63, 8.19, 35.82], [4.68, 3.24, 35.83], [7.15, 1.08, 35.49], [2.21, 0.44, 35.48], [2.21, 5.39, 35.49], [7.15, 6.03, 35.49], [9.63, 3.23, 35.15], [4.68, 8.19, 35.14], [8.09, 4.51, 34.31], [3.13, 6.91, 34.31], [6.23, 9.46, 34.31], [1.27, 1.96, 34.31], [3.62, 4.18, 34.22], [5.73, 2.29, 34.22], [8.58, 7.23, 34.21], [0.78, 9.15, 34.21], [3.5, 9.62, 33.91], [0.92, 4.68, 33.91], [5.86, 6.75, 33.91], [8.44, 1.79, 33.91], [7.15, 8.19, 32.84], [2.2, 8.19, 32.84], [2.2, 3.24, 32.84], [7.15, 3.23, 32.84], [0.06, 0.77, 32.84], [4.35, 5.7, 32.84], [9.29, 5.7, 32.84], [5.01, 0.77, 32.84], [0.91, 6.75, 31.77], [3.48, 1.79, 31.77], [8.45, 9.62, 31.77], [5.87, 4.67, 31.77], [0.78, 2.3, 31.46], [8.57, 4.17, 31.46], [5.72, 9.15, 31.46], [3.63, 7.22, 31.47], [6.22, 1.96, 31.37], [1.27, 9.46, 31.37], [8.08, 6.91, 31.37], [3.14, 4.51, 31.36], [4.66, 3.22, 30.52], [9.64, 8.19, 30.51], [2.2, 6.03, 30.15], [7.15, 5.41, 30.17], [7.18, 0.46, 30.18], [2.21, 1.07, 30.16], [4.69, 8.18, 29.82], [9.64, 3.24, 29.81], [3.13, 9.43, 29.01], [8.09, 1.97, 29.03], [1.3, 4.5, 28.97], [6.23, 6.91, 28.87], [8.61, 9.16, 28.9], [0.79, 7.25, 28.87], [3.63, 2.28, 28.91], [5.7, 4.22, 28.94], [8.47, 4.75, 28.65], [5.89, 9.61, 28.64], [0.94, 1.75, 28.6], [3.49, 6.73, 28.54], [2.17, 3.18, 27.47], [7.19, 3.24, 27.49], [7.28, 8.3, 27.54], [2.22, 8.2, 27.44], [5.03, 5.6, 27.56], [9.33, 0.83, 27.35], [4.42, 0.76, 27.52], [0.05, 5.73, 27.47], [5.84, 1.92, 26.59], [8.45, 6.85, 26.41], [3.55, 4.6, 26.38], [0.98, 9.66, 26.12], [3.78, 9.04, 26.19], [0.88, 4.29, 26.12], [8.79, 2.57, 26.38], [1.28, 6.96, 25.91], [6.23, 4.65, 26.07], [3.14, 1.9, 26.02], [8.13, 9.5, 26.09], [9.47, 8.24, 25.14], [4.86, 3.17, 25.21], [2.66, 0.27, 24.83], [2.19, 5.31, 24.92], [3.66, 4.13, 23.61]], "relaxed_positions_A": [[9.89, 9.87, 6.58], [3.44, 8.21, 6.54], [1.56, 6.42, 6.64], [3.38, 3.41, 6.65], [1.52, 1.6, 6.57], [2.57, 7.23, 7.98], [1.3, 8.68, 8.14], [3.93, 5.93, 8.06], [2.38, 2.61, 8.0], [1.01, 3.9, 8.07], [3.67, 1.17, 8.16], [1.63, 6.36, 9.37], [3.62, 8.28, 9.21], [1.35, 1.55, 9.24], [3.32, 3.49, 9.38], [9.87, 9.88, 10.39], [9.89, 4.94, 10.36], [1.52, 8.39, 11.35], [3.44, 6.47, 11.35], [1.52, 3.44, 11.35], [3.44, 1.52, 11.35], [2.48, 7.43, 12.69], [3.83, 8.78, 12.69], [1.12, 6.07, 12.69], [2.48, 2.48, 12.69], [3.83, 3.83, 12.69], [1.12, 1.12, 12.69], [3.44, 6.47, 14.03], [1.52, 8.39, 14.03], [3.44, 1.52, 14.03], [1.52, 3.44, 14.03], [0.0, 0.0, 15.01], [0.0, 4.95, 15.01], [3.44, 8.39, 15.99], [1.52, 6.47, 15.99], [3.44, 3.44, 15.99], [1.52, 1.52, 15.99], [2.48, 7.43, 17.33], [1.12, 8.78, 17.33], [3.83, 6.07, 17.33], [2.48, 2.48, 17.33], [1.12, 3.83, 17.33], [3.83, 1.12, 17.33], [1.57, 6.5, 18.73], [3.44, 8.43, 18.63], [1.58, 1.51, 18.69], [3.42, 3.44, 18.65], [0.01, 9.92, 19.5], [0.42, 4.56, 19.85], [2.08, 9.35, 20.84], [3.95, 7.34, 20.97], [1.31, 2.84, 21.04], [3.83, 2.07, 21.03], [2.54, 7.95, 22.01], [3.68, 9.16, 22.99], [1.28, 6.73, 21.38], [2.81, 3.04, 22.34], [3.14, 4.54, 21.11], [1.63, 1.64, 23.21], [2.99, 6.74, 23.44], [1.25, 8.69, 23.36], [3.98, 1.7, 23.47], [1.27, 4.2, 23.13], [9.86, 2.59, 24.57], [4.94, 9.87, 6.58], [8.39, 8.21, 6.54], [6.51, 6.42, 6.64], [8.33, 3.41, 6.65], [6.47, 1.6, 6.57], [7.52, 7.23, 7.98], [6.25, 8.68, 8.14], [8.88, 5.93, 8.06], [7.33, 2.61, 8.0], [5.96, 3.9, 8.07], [8.62, 1.17, 8.16], [6.58, 6.36, 9.37], [8.57, 8.28, 9.21], [6.3, 1.55, 9.24], [8.27, 3.49, 9.38], [4.92, 9.88, 10.39], [4.94, 4.94, 10.36], [6.47, 8.39, 11.35], [8.39, 6.47, 11.35], [6.47, 3.44, 11.35], [8.39, 1.52, 11.35], [7.43, 7.43, 12.69], [8.78, 8.78, 12.69], [6.07, 6.07, 12.69], [7.43, 2.48, 12.69], [8.78, 3.83, 12.69], [6.07, 1.12, 12.69], [8.39, 6.47, 14.03], [6.47, 8.39, 14.03], [8.39, 1.52, 14.03], [6.47, 3.44, 14.03], [4.95, 0.0, 15.01], [4.95, 4.95, 15.01], [8.39, 8.39, 15.99], [6.47, 6.47, 15.99], [8.39, 3.44, 15.99], [6.47, 1.52, 15.99], [7.43, 7.43, 17.33], [6.07, 8.78, 17.33], [8.78, 6.07, 17.33], [7.43, 2.48, 17.33], [6.07, 3.83, 17.33], [8.78, 1.12, 17.33], [6.45, 6.48, 18.67], [8.34, 8.35, 18.72], [6.46, 1.52, 18.67], [8.38, 3.48, 18.63], [4.73, 0.22, 19.71], [4.95, 4.99, 19.67], [6.57, 8.0, 21.06], [8.57, 6.03, 20.69], [6.38, 3.4, 20.86], [8.49, 1.66, 20.5], [7.94, 7.2, 22.03], [9.17, 8.53, 21.39], [6.78, 5.9, 22.73], [7.41, 2.21, 21.97], [8.61, 3.65, 22.29], [6.18, 0.81, 21.57], [9.35, 6.59, 23.31], [7.69, 8.35, 23.56], [8.43, 1.05, 23.05], [6.4, 2.79, 23.52], [8.24, 4.82, 25.08], [5.77, 6.95, 47.11], [6.81, 1.67, 45.83], [6.85, 5.62, 46.07], [9.72, 3.17, 45.62], [4.7, 7.95, 45.63], [7.7, 3.55, 46.52], [3.18, 6.64, 44.77], [6.32, 9.61, 45.01], [1.23, 1.81, 44.9], [5.55, 2.5, 44.5], [8.38, 6.34, 44.94], [9.85, 8.48, 44.12], [3.49, 9.38, 44.42], [0.78, 4.41, 44.35], [5.9, 6.75, 44.35], [8.4, 1.94, 44.45], [7.55, 8.2, 43.71], [2.06, 8.05, 43.57], [2.13, 3.04, 43.38], [7.1, 3.16, 43.1], [0.08, 0.6, 43.47], [4.35, 5.84, 43.22], [9.46, 5.75, 43.3], [4.91, 0.58, 43.38], [0.98, 6.69, 42.15], [3.5, 1.74, 42.25], [8.44, 9.76, 42.23], [5.88, 4.66, 42.22], [0.78, 2.24, 42.0], [8.61, 4.21, 42.0], [5.79, 9.07, 42.03], [3.59, 7.25, 41.94], [6.18, 1.94, 41.77], [1.35, 9.44, 41.94], [8.11, 6.97, 41.96], [3.12, 4.46, 42.01], [4.63, 3.23, 41.01], [9.67, 8.23, 41.09], [2.23, 5.99, 40.66], [7.2, 5.45, 40.7], [7.15, 0.39, 40.69], [2.2, 1.02, 40.7], [4.7, 8.19, 40.39], [9.64, 3.21, 40.35], [3.15, 9.44, 39.5], [8.09, 1.94, 39.5], [1.28, 4.49, 39.5], [6.23, 6.89, 39.5], [8.58, 9.11, 39.41], [0.79, 7.23, 39.41], [3.64, 2.26, 39.4], [5.74, 4.18, 39.4], [8.46, 4.65, 39.1], [5.88, 9.61, 39.1], [0.92, 1.78, 39.1], [3.49, 6.73, 39.1], [2.21, 3.22, 38.03], [7.16, 3.22, 38.03], [7.16, 8.17, 38.03], [2.21, 8.17, 38.03], [5.02, 5.7, 38.03], [9.3, 0.73, 38.03], [4.35, 0.73, 38.03], [0.07, 5.7, 38.03], [5.87, 1.78, 36.96], [8.44, 6.73, 36.96], [3.51, 4.65, 36.96], [0.93, 9.6, 36.96], [5.74, 7.23, 36.65], [3.63, 9.11, 36.65], [0.78, 4.18, 36.65], [8.59, 2.25, 36.65], [1.28, 6.89, 36.55], [6.23, 4.49, 36.56], [3.14, 1.94, 36.56], [8.1, 9.44, 36.55], [9.64, 8.17, 35.71], [4.69, 3.22, 35.72], [7.16, 1.06, 35.38], [2.21, 0.42, 35.38], [2.21, 5.37, 35.38], [7.16, 6.01, 35.38], [9.64, 3.22, 35.04], [4.69, 8.17, 35.03], [8.1, 4.49, 34.2], [3.14, 6.89, 34.2], [6.23, 9.44, 34.2], [1.28, 1.94, 34.2], [3.63, 4.16, 34.11], [5.74, 2.28, 34.11], [8.59, 7.21, 34.1], [0.79, 9.13, 34.1], [3.51, 9.6, 33.8], [0.93, 4.66, 33.8], [5.87, 6.73, 33.8], [8.44, 1.77, 33.8], [7.16, 8.17, 32.73], [2.21, 8.17, 32.73], [2.21, 3.22, 32.73], [7.16, 3.22, 32.73], [0.07, 0.75, 32.73], [4.35, 5.68, 32.73], [9.3, 5.68, 32.73], [5.02, 0.75, 32.73], [0.92, 6.73, 31.66], [3.49, 1.78, 31.66], [8.46, 9.6, 31.66], [5.88, 4.65, 31.66], [0.79, 2.28, 31.35], [8.58, 4.16, 31.35], [5.73, 9.13, 31.36], [3.64, 7.2, 31.36], [6.23, 1.94, 31.26], [1.28, 9.44, 31.26], [8.09, 6.89, 31.26], [3.15, 4.49, 31.26], [4.67, 3.21, 30.45], [9.65, 8.17, 30.43], [2.21, 6.02, 30.08], [7.17, 5.38, 30.09], [7.18, 0.44, 30.1], [2.21, 1.06, 30.08], [4.7, 8.16, 29.73], [9.64, 3.21, 29.73], [3.14, 9.42, 28.93], [8.11, 1.94, 28.93], [1.29, 4.49, 28.9], [6.22, 6.88, 28.78], [8.61, 9.14, 28.82], [0.81, 7.24, 28.8], [3.62, 2.26, 28.83], [5.71, 4.19, 28.86], [8.47, 4.7, 28.56], [5.9, 9.58, 28.55], [0.94, 1.75, 28.51], [3.5, 6.72, 28.47], [2.19, 3.16, 27.45], [7.18, 3.21, 27.45], [7.3, 8.27, 27.49], [2.24, 8.17, 27.4], [5.03, 5.57, 27.51], [9.32, 0.8, 27.32], [4.41, 0.74, 27.48], [0.06, 5.71, 27.45], [5.8, 1.93, 26.54], [8.48, 6.83, 26.38], [3.54, 4.57, 26.33], [0.99, 9.61, 26.1], [3.76, 9.05, 26.14], [0.87, 4.25, 26.1], [8.72, 2.49, 26.3], [1.31, 6.91, 25.88], [6.21, 4.62, 26.02], [3.13, 1.89, 25.97], [8.17, 9.45, 26.05], [9.5, 8.19, 25.13], [4.85, 3.16, 25.19], [2.63, 0.27, 24.84], [2.16, 5.26, 24.9], [3.65, 4.12, 23.57]], "largest_force_eV_per_A": 0.022}, "notes_on_the_results": {"known_limit": "Where our DFT code holds a lanthanide's 4f shell in the core, it uses pslibrary's PAW files with an added f projector. That projector was set by agreement with VASP, so a repeat in VASP isn't wholly independent. ", "warnings": ["AgTaF₆'s bare levels, and so the dipole, are those of its partly filled plane, and may be far from a real surface's. So may the line-up, where the crystals hardly bond.", "Lu₂O₃'s bare levels, and so the dipole, are those of its partly filled plane, and may be far from a real surface's. So may the line-up, where the crystals hardly bond.", "The joined cell has rearranged, moving an atom of Ag in AgTaF₆ by 3.4 Å, and another search could end elsewhere.", "Alone, the slab of Lu₂O₃ has rearranged, moving an atom of O by 1.9 Å. Its bare levels are that slab's, and the work is measured against it."]}, "run_times": ["structure search with the learned potential PET-MAD and D3 (288 atoms): 1,901 s on 16 vCPUs (AMD EPYC).", "r²SCAN+rVV10 potentials and edges of a bulk crystal in our DFT code (16 atoms): 7 s on 16 vCPUs (AMD EPYC).", "HSE06 band edges of a bulk crystal in our DFT code (16 atoms): 9 s on 16 vCPUs (AMD EPYC).", "r²SCAN+rVV10 potentials and edges of a bulk crystal in our DFT code (40 atoms): 13 s on 16 vCPUs (AMD EPYC).", "HSE06 band edges of a bulk crystal in our DFT code (40 atoms): 102 s on 60 vCPUs (AMD EPYC).", "r²SCAN+rVV10 relaxation of a slab in our DFT code, 7 runs (160 to 288 atoms): 1,205 to 13,782 s each on 16 vCPUs (AMD EPYC, Intel Xeon).", "r²SCAN+rVV10 single point of a slab in our DFT code, 4 runs (160 to 288 atoms): 373 to 5,071 s each on 16 vCPUs (AMD EPYC, Intel Xeon).", "r²SCAN+rVV10 relaxation of a slab in our DFT code (128 atoms): 127 s on 16 vCPUs (AMD EPYC).", "r²SCAN+rVV10 single point of a slab in our DFT code (128 atoms): 47 s on 16 vCPUs (Intel Xeon)."]}